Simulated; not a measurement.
{"formula": "KAlB14", "space_group": "Imma", "property": "effective masses", "method": {"name": "r²SCAN without spin–orbit coupling or phonons, as the bare bands' conductivity masses, averaged over each edge's carriers at 300 K", "program": "The DFT code and BoltzTraP2 26.3.1", "known_error": "In our tests against HSE06 with spin–orbit coupling, r²SCAN's mean masses were 8% off for the electrons of 12 semiconductors and 13% off for the holes of nine, which were mostly too light."}, "notes": ["A carrier's mass is the harmonic mean over directions.", "The distance to the next band is the least at one k-point, among the states within 0.1 eV of the edge.", "Coordinates of k are in the reciprocal axes of the conventional cell.", "The remaining notes are on the crystal's structure and ground state.", "The gap in r²SCAN is typically 20 to 30% too narrow, by our tests."], "structure": {"cell": {"a": 5.833, "b": 10.664, "c": 8.356}, "sites": [["K", "4e", 0, 0.25, 0.6508], ["Al", "4c", 0.25, 0.25, 0.25], ["B", "8h", 0, 0.0855, 0.164], ["B", "8h", 0, 0.1432, 0.3685], ["B", "8h", 0, 0.1647, 0.9681], ["B", "16j", 0.1612, 0.0562, 0.8387], ["B", "16j", 0.25, 0.0779, 0.0451]], "relaxed_in": "r²SCAN", "starting_structure": "a guess, made by putting other elements into another crystal's structure, and relaxing or resizing it with learned potentials"}, "values": {"electron_mass_mₑ": 0.51, "electron_masses_by_direction_mₑ": {"along c": 0.42, "along b": 0.48, "along a": 0.73}, "electron_density_of_states_mass_mₑ": 0.82, "effective_density_of_conduction_states_at_300_K_per_cm3": 1.9e+19, "conduction_bottom_at": "zone-boundary point k = (0.5, 0, 0.5)", "distance_to_the_next_conduction_band_eV": 0.3, "hole_mass_mₑ": 1.0, "hole_masses_by_direction_mₑ": {"along b": 0.75, "along a": 1.1, "along c": 1.4}, "hole_density_of_states_mass_mₑ": 1.3, "effective_density_of_valence_states_at_300_K_per_cm3": 3.7e+19, "valence_top_at": "zone-boundary point k = (0, 1, 0)", "distance_to_the_next_valence_band_eV": 0.19}, "ground_state": {"method": "r²SCAN", "program": "dft", "energy_above_hull_meV_per_atom": 0, "magnetic_order": "none"}, "run_times": {"this_property": ["r²SCAN single point with band energies, 5 runs (32 atoms, 45 k-points): from 12 s (bands at 48 k-points) to 25 s (bands at 320 k-points) on 16 vCPUs (Intel Xeon), summing to 85 s.", "BoltzTraP2, band interpolation and Boltzmann transport (32 atoms, 5 bands, 543 irreducible k-points): 5 s on 4 vCPUs (AMD EPYC).", "Together these used 23 vCPU-minutes."]}}